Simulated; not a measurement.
{"property": "local vibrational modes of a defect", "host": "zinc-blende InP", "formula": "InP", "defect": "Si on a site of P", "symbol": "Si_P", "charge": "-1", "space_group_of_the_host": "F-43m", "series": ["Local modes of an atom on a site of P in zinc-blende InP", "Local modes of Si_P in zinc-blende InP, by charge", "Local modes of Si_P(-1) across hosts"], "method": "Every value is calculated by DFT, and not measured, in the plane-wave PAW program VASP 6.6.1, and is in the meta-GGA r²SCAN unless it's under another method's name. The cell has 64 sites, on the lattice of r²SCAN in our DFT code, with a shifted 2×2×2 k-mesh, a cutoff of 500 eV and the PAW files In_d, P_GW and Si. Its charge has a uniform background, and its forces no correction for that. Each run began with a rough one in PBEsol, from neutral atoms, whose mismatch in charge can set off a BRMIX warning there. The form and spin that it starts from were the lowest at this charge in HSE06, in a search of many sites, shapes and spins in our DFT code, in which this charge is stable for some Fermi levels. That leaves out states whose carrier spreads into the host's bands. Such a search misses a lower form in about 4% of cases. r²SCAN relaxed that start, and moved the light atom (Si#1) by ±0.02 Å along three axes. The other force constants began as the perfect supercell's in r²SCAN, with guessed springs for new bonds. Those that a local mode needs were then calculated, by further moves along it, until at least 95% of it lay along calculated moves. That analysis is by our own code. To compare methods, r²SCAN, the screened hybrid HSE06 and the GGAs PBEsol and RPBE were each set to relax the defect in a cell of 64 sites with one k-point, and to move it there along the highest of those modes, up to three (only the highest of a degenerate set), allowing for a small change in their shape. All keep that one lattice. Each method's own would change its values. There is no dispersion term, spin–orbit coupling, temperature or zero-point expansion of the lattice.", "lab_check": "For modes of heavier atoms, r²SCAN passed a check against 45 measured lines in semiconductors, with none in an oxide. It found no mode for one. Its harmonic values of the rest were 2.0% off on average and 9% at worst, and its changes between defects in one host were 8% off, with the right sign in 269 of the 270 that were over 3%. HSE06 was about 2% off, and PBEsol and RPBE 3 to 4% too low. Over both H and heavier atoms, 45 isotope shifts were 4.6% off. Most of the measured lines were read in abstracts, reviews and tables, and no mode in a gap of the host's bands was among them.", "known_error": "No larger cell was tried in this host. In silicon, a cell of this size with this k-mesh mostly gave wavenumbers up to 3% lower than one of 216 sites, and another structure for H beside Pt or Ag. Harder PAW files at 950 eV changed 115 defects' modes by 0.5% on average and 7% at most. Moving every atom changed three defects' by at most 0.2%. A mode near a band's edge can count as local in one cell and not in another, and one can be missed if it's weakly localised, above all in a gap, or if it lies mostly on a displaced neighbour. Under 1,000 cm⁻¹ HSE06's values, which come from its forces, are now and then rough. ", "definitions": "A local mode here lies outside the perfect crystal's phonon bands (over 1% above their top, or in a gap and 2.5% clear of them), and has at least 30% of its kinetic energy on the light atoms and their neighbours. The defect's other atoms may have modes of their own, which are given apart, and only where they were calculated and lie over 2% above the bands. The point group is that of the atoms within about 3 Å of the defect, to 0.05 Å. Modes that it makes degenerate are given as one, at their mean, since the cell's shape and its k-points can split them, and can lower the point group too. Wavenumbers are harmonic unless they're called anharmonic, and are for each element's commonest isotope. Whether a mode shows in infrared absorption or Raman scattering isn't calculated. A light atom's force constants and own wavenumbers are with every other atom held, along its three principal axes, and aren't lines of a spectrum. Its quartiles are those of the wavenumbers among which its kinetic energy along that axis is shared once all atoms move. Inside the host's bands these are rough, since they rest mostly on the perfect crystal's force constants, and are no sharp lines. A small v is a vacancy.", "structure_in_r²SCAN": {"shape": "One Si lies on a 4-fold site of P, with 4 In at 2.53 Å.", "point_group": "Td", "atoms_Å": {"Si#1": "0.000 0.000 0.000", "In#2": "1.459 -1.462 1.464", "In#3": "-1.462 -1.464 -1.459", "In#4": "-1.463 1.458 1.463", "In#5": "1.461 1.461 -1.461"}, "largest_force_left_eV/Å": 0.005}, "electrons_in_r²SCAN": {"net_spin_μB": 0, "least_gap_within_one_spin_at_the_k_point_eV": 1.92, "energies_of_other_net_spins_above_it_unrelaxed_with_64_sites_and_one_k_point_eV": {"2 μB": 1.89}}, "top_of_the_host's_phonon_bands_in_r²SCAN": "341 cm⁻¹, from the force constants of a perfect cell of 216 sites. Those lack the long-range field of the longest longitudinal optical waves, which may lie higher, or in a gap. Without that field a gap among the optical bands can also close, and a mode in it then isn't listed.", "local_modes": [{"r²SCAN_wavenumber_cm⁻¹": 364, "degeneracy": 3, "split_in_this_cell_into_cm⁻¹": [364, 364, 363], "lies": "7% above the host's phonon bands", "shares_of_its_kinetic_energy": {"Si#1": 0.71, "In#2": 0.03, "In#3": 0.03, "In#4": 0.03, "In#5": 0.03}, "isotopes_in_r²SCAN": [{"change": "³⁰Si in place of ²⁸Si at Si#1", "wavenumber_cm⁻¹": 356, "shift_cm⁻¹": -8.2}], "by_method_with_64_sites_and_one_k_point_cm⁻¹": {"r²SCAN": 368, "HSE06": 369, "PBEsol": 355, "RPBE": 367}, "methods'_range_as_%_of_their_mean": 3.7}], "light_atoms_in_r²SCAN": [{"atom": "Si#1", "neighbours_Å": {"In#5": 2.531, "In#2": 2.531, "In#4": 2.531, "In#3": 2.531}, "principal_axes": [{"axis": "-0.63 -0.56 0.54", "force_constant_eV/Å²": 11.6, "own_wavenumber_cm⁻¹": 336, "quartiles_cm⁻¹": [330, 360, 360]}, {"axis": "0.27 0.49 0.83", "force_constant_eV/Å²": 11.6, "own_wavenumber_cm⁻¹": 335, "quartiles_cm⁻¹": [330, 360, 360]}, {"axis": "-0.73 0.67 -0.16", "force_constant_eV/Å²": 11.6, "own_wavenumber_cm⁻¹": 335, "quartiles_cm⁻¹": [330, 360, 360]}]}], "bonds_by_method_with_64_sites_and_one_k_point_Å": {"mean from Si#1 to In#5, In#2, In#4 and In#3": {"r²SCAN": 2.531, "HSE06": 2.533, "PBEsol": 2.533, "RPBE": 2.53}}, "host_crystal": {"primitive_cell_Å": ["2.9534 -2.9534 0.0000", "-2.9534 0.0000 -2.9533", "2.9534 2.9534 0.0000"], "supercell_matrices": {"64 sites": [[-2, -4, -2], [-2, 0, 2], [-2, 0, -2]]}}, "run_times": ["r²SCAN relaxation, force constants and local modes, in VASP, in the small cell, on a 2×2×2 k-mesh (64 atoms): 2,033 s on 32 vCPUs (AMD EPYC).", "r²SCAN relaxation and displacements, in VASP, in the small cell (64 atoms): 727 s on 16 vCPUs (AMD EPYC).", "HSE06 relaxation and displacements, in VASP, in the small cell (64 atoms): 1,878 s on 32 vCPUs (AMD EPYC).", "PBEsol relaxation and displacements, in VASP, in the small cell (64 atoms): 197 s on 16 vCPUs (AMD EPYC).", "RPBE relaxation and displacements, in VASP, in the small cell (64 atoms): 237 s on 16 vCPUs (AMD EPYC).", "r²SCAN single point at another spin, in VASP, in the small cell (64 atoms): 213 s on 16 vCPUs (AMD EPYC)."]}